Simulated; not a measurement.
{"series": "Paramagnetic interstitials in crystalline InGaZnO₄, with Ga and Zn ordered in rows, at the charge +1", "what_changes": "what is there (a small v is a vacancy)", "about": "These values are gathered from the members' own records, and the series may have further members that aren't given here. A pair of members is compared in the methods that have both. The methods disagree on it if two put it in opposite orders, each by more than any stated margin, and it's otherwise too close to tell if one is within that margin. Signs are counted likewise. A percentage is null where the mean size is within the margin. Agreement between methods doesn't show that they're right.", "quantities": [{"quantity": "the principal hyperfine coupling of ⁶⁹Ga, for the shell and along the axis where it's largest in HSE06, in MHz", "methods_and_checks": ["These are calculated by DFT in VASP, in HSE06, a dielectric-dependent PBE0, r²SCAN and PBEsol, all at HSE06's static structure, with no spin–orbit coupling. Even in the hybrids, a small isotropic part can be off by tens of per cent or more for that reason, as each record's tests on radicals show. Each cell has one k-point. For the same spin density a coupling goes as 1/S. Against measured couplings, HSE06's median error in size was 7% for nuclei other than transition-metal guests' own, which passed our check, and 39% for those, which missed it: d³ and d⁵ ions were too small, and the d⁷ and d⁸ ions of Co, Ni and Cu too large."], "members": [{"member": "N_i, S = 1", "note": "never the lowest charge", "HSE06": 21.0, "DD-PBE0": 21.3, "r²SCAN": 27.0, "PBEsol": 33.6}, {"member": "O_i, S = 1/2", "note": "perhaps not the lowest state", "HSE06": -12.8, "DD-PBE0": -12.6, "r²SCAN": -16.8, "PBEsol": -17.0}], "agreement": {"margin": 1.0, "all methods": {"on_each_member's_sign": {"agree": 2, "disagree": 0}, "on_each_pair's_order": {"agree": 1, "disagree": 0}}, "DD-PBE0 against HSE06": {"on_each_member's_sign": {"agree": 2, "disagree": 0}, "on_each_pair's_order": {"agree": 1, "disagree": 0}, "mean_difference": 0.25, "mean_absolute_difference_as_percent_of_the_mean_size": 1.5, "mean_absolute_difference_in_changes_between_members_as_percent_of_their_mean_size": 0.3}, "r²SCAN against HSE06": {"on_each_member's_sign": {"agree": 2, "disagree": 0}, "on_each_pair's_order": {"agree": 1, "disagree": 0}, "mean_difference": 1.0, "mean_absolute_difference_as_percent_of_the_mean_size": 29.6, "mean_absolute_difference_in_changes_between_members_as_percent_of_their_mean_size": 29.6}, "PBEsol against HSE06": {"on_each_member's_sign": {"agree": 2, "disagree": 0}, "on_each_pair's_order": {"agree": 1, "disagree": 0}, "mean_difference": 4.2, "mean_absolute_difference_as_percent_of_the_mean_size": 49.7, "mean_absolute_difference_in_changes_between_members_as_percent_of_their_mean_size": 49.7}}}, {"quantity": "the principal hyperfine coupling of ¹¹⁵In, for the shell and along the axis where it's largest in HSE06, in MHz", "methods_and_checks": ["These are calculated by DFT in VASP, in HSE06, a dielectric-dependent PBE0, r²SCAN and PBEsol, all at HSE06's static structure, with no spin–orbit coupling. Even in the hybrids, a small isotropic part can be off by tens of per cent or more for that reason, as each record's tests on radicals show. Each cell has one k-point. For the same spin density a coupling goes as 1/S. Against measured couplings, HSE06's median error in size was 7% for nuclei other than transition-metal guests' own, which passed our check, and 39% for those, which missed it: d³ and d⁵ ions were too small, and the d⁷ and d⁸ ions of Co, Ni and Cu too large."], "members": [{"member": "N_i, S = 1", "note": "never the lowest charge", "HSE06": 77.0, "DD-PBE0": 77.1, "r²SCAN": 78.9, "PBEsol": 135.0}, {"member": "O_i, S = 1/2", "note": "perhaps not the lowest state", "HSE06": -72.1, "DD-PBE0": -70.4, "r²SCAN": -87.2, "PBEsol": -54.6}], "agreement": {"margin": 1.0, "all methods": {"on_each_member's_sign": {"agree": 2, "disagree": 0}, "on_each_pair's_order": {"agree": 1, "disagree": 0}}, "DD-PBE0 against HSE06": {"on_each_member's_sign": {"agree": 2, "disagree": 0}, "on_each_pair's_order": {"agree": 1, "disagree": 0}, "mean_difference": 0.9, "mean_absolute_difference_as_percent_of_the_mean_size": 1.2, "mean_absolute_difference_in_changes_between_members_as_percent_of_their_mean_size": 1.1}, "r²SCAN against HSE06": {"on_each_member's_sign": {"agree": 2, "disagree": 0}, "on_each_pair's_order": {"agree": 1, "disagree": 0}, "mean_difference": -6.6, "mean_absolute_difference_as_percent_of_the_mean_size": 11.4, "mean_absolute_difference_in_changes_between_members_as_percent_of_their_mean_size": 11.4}, "PBEsol against HSE06": {"on_each_member's_sign": {"agree": 2, "disagree": 0}, "on_each_pair's_order": {"agree": 1, "disagree": 0}, "mean_difference": 37.8, "mean_absolute_difference_as_percent_of_the_mean_size": 50.6, "mean_absolute_difference_in_changes_between_members_as_percent_of_their_mean_size": 27.2}}}, {"quantity": "the principal hyperfine coupling of ¹⁷O, for the shell and along the axis where it's largest in HSE06, in MHz", "methods_and_checks": ["These are calculated by DFT in VASP, in HSE06, a dielectric-dependent PBE0, r²SCAN and PBEsol, all at HSE06's static structure, with no spin–orbit coupling. Even in the hybrids, a small isotropic part can be off by tens of per cent or more for that reason, as each record's tests on radicals show. Each cell has one k-point. For the same spin density a coupling goes as 1/S. Against measured couplings, HSE06's median error in size was 7% for nuclei other than transition-metal guests' own, which passed our check, and 39% for those, which missed it: d³ and d⁵ ions were too small, and the d⁷ and d⁸ ions of Co, Ni and Cu too large."], "members": [{"member": "N_i, S = 1", "note": "never the lowest charge", "HSE06": -62.5, "DD-PBE0": -62.0, "PBEsol": -42.5}, {"member": "O_i, S = 1/2", "note": "perhaps not the lowest state", "HSE06": -213.0, "DD-PBE0": -213.0, "r²SCAN": -213.0, "PBEsol": -152.0}]}]}